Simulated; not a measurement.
{"film": "amorphous In–Ga–Zn oxide (In:Ga:Zn = 1:3:6)", "defect": "one added O", "series": "Added O atoms in amorphous In–Ga–Zn oxide (In:Ga:Zn = 1:3:6), from site to site", "method": "Plane-wave PAW DFT in our DFT code, at the one k-point (¼, ¼, ¼) and at the film's own fixed lattice. r²SCAN found the structures, with the middle of a smooth cutoff at 330 eV in the searches and then at 540 eV. HSE06, DD-PBE0 and HISS are single points at those structures, at 510 eV. DD-PBE0 has 1/ε∞ = 0.288 of exact exchange, by the film's calculated ε∞, and HISS is a double range-separated hybrid. An even number of electrons was relaxed without spin, and then tested for a lower magnetic state in r²SCAN, but in the hybrids only at a peroxide's saddles with a narrow gap. \"HSE06, relaxed\" is no single point, but has each structure converged again in HSE06. At each charge DFT relaxed starting structures about the site. Where a first round of those gave a form of the wanted sort, with an even number of electrons, a learned potential proposed more. The lowest form of that sort was taken, which needn't be the lowest in the cell. Where hops were searched, it then settled, step by step, into any lower minimum that it reaches with its charge kept, either over less than 0.2 eV or, if that minimum is no hop away, by a way no higher than its lowest hop. The film wasn't annealed about it. At −2 the added O is an oxide ion like the rest, and is taken to be the one that is left over when all O are matched to the perfect film's sites by the least movement. At 0 two O are bonded, as a peroxide. The first starts lay within about 3.5 Å of the chosen O, and were followed wherever they relaxed to. The charge −1, which has one hole within 4.2 Å of the added O, was searched from their forms. A single hole counts as trapped if two atoms have at least 0.45 of its spin in r²SCAN, by Hirshfeld's moments. r²SCAN tends to spread a hole, and to distort the film too little about it. It may find none where a hybrid would, and the hybrids' single points may bind one too weakly. That, or a missed form, would make the correlation energy U too low. So a hole was also relaxed in HSE06 directly, with the metals pushed back from one O near the defect, and the spin set there. It began from r²SCAN's lowest minimum, or from the form with no hole, and r²SCAN's starts may include its result. In \"HSE06, relaxed\", levels and comparisons between sites take the lower of the two forms, unless that hole went over 4.2 Å away. Where it's over 0.1 eV the lower, those comparisons leave out the other methods' values that involve this charge, as a film's means always do. They leave out those values in every method where HSE06's hole didn't stay at the defect, and r²SCAN's lies over 0.2 eV above one that spread or went elsewhere. A hop moves the defect by over 1.5 Å, or changes which anions are bonded to each other. It keeps its charge all the way, and in r²SCAN has a barrier back of at least 0.15 eV. Ways on which the charge leaves for a band weren't aimed at, and don't count. An oxide ion often moves by pushing on the next, so any O within 3 Å of it may make that move. But where the spare's own place moves no more than 1.5 Å, it's called a rearrangement, and isn't ranked among the ion's hops. A peroxide's paths were searched without spin, so a lower one on which its two holes part would be missed. A hop's barrier is r²SCAN's highest saddle over the start, with no zero-point energy or correction for images. Where it has several, those within 0.1 eV of that one were tested too, and some lower ones, as where its prefactor is large. So was every saddle at which a peroxide's bond is over 1.6 Å long, or shared with a third O, as the hybrids raise those. Its rate adds the waiting time over any of them that lengthens the wait by a quarter or more in some method. An untested one may still be the slowest. A rate is along that one way, and counts no time in any minimum but the start. A hop's end may fall further. A single hop may be undone, so these aren't the activation energies of diffusion. Climbing-image nudged elastic bands (NEBs) ran towards the likeliest neighbouring minima. A saddle was sought at each hump, and any that converged was relaxed down both sides, until saddles, or NEBs with no hump, joined the two ends, or a few rounds had run. The lowest hops found are given, with each sort of end in turn. Rates are from harmonic transition-state theory with quantum modes and no thermal expansion, times Skodje and Truhlar's tunnelling factor for a parabolic barrier. A prefactor is one saddle's rate divided by exp(−barrier/kT), so it includes the zero-point energy, which the barrier leaves out. Every method's rate has r²SCAN's prefactor, in which any other mode within 15 cm⁻¹ of zero counts as 15. The modes are the whole cell's, at the lower cutoff. Structures and charges are r²SCAN's. A way that was still unjoined after a few rounds of NEBs was dropped, unless those put it under every joined hop, in which case more were run. In, Ga and Zn count as bonded to O, F or N within 2.65, 2.35 and 2.5 Å, and to Cl within 0.35 more. Two anions are bonded within 2.1 Å, or 2.3 with Cl. A metal's count of O leaves out an added O₂. Its bond to O is broken or made if it passes that length by 0.15 Å on both sides.", "film's_making": "The film is modelled by 8 cubic, periodic and stoichiometric cells of 154 atoms, with no surface and no hydrogen of their own. A learned potential cooled each from a melt, at 10 K/ps from 1,900 to 700 K, at no pressure. r²SCAN relaxed the cells to zero pressure, though a cube keeps a shear stress of about 1 GPa, and aged them: it put a vacancy (neutral, and +2) or a proton at each O, or a hydride beside each metal atom, relaxed, undid that and relaxed again, and kept any form that was over 0.04 eV lower with no O–O or metal–metal bond. A wider search can still find lower ones. A sputtered or ALD film isn't made so, and its structure may differ.", "known_errors": "At 14 sites of seven such defects in two compositions, r²SCAN's search was repeated with about twice the starts and paths. Two, of F and Cl in an O's place, found lower starts and hadn't ended. Of the others' 14 lowest barriers, eight stayed within 0.05 eV, and six fell, by 3 to 23%, so a lower hop is often missed. Converged again in cells four times as large, in r²SCAN at the lower cutoff, 13 barriers moved by 0.06 eV (root mean square; 4% of their mean), and one of them by about 20%. Another, which moves 26 atoms, didn't converge there. At the same structures, 94 r²SCAN barriers, none of them O₂'s, differed in VASP by 0.05 eV (root mean square; 4% of their mean), and the oxide ion's by 9%. Against the RPA at the same structures, 131 barriers of F, Cl, N₂ and the oxide ion differed by 8% in r²SCAN, 4% in HSE06, 5% in DD-PBE0 and 14% in HISS (root mean squares, over their mean of 1.3 eV). But 31 of a peroxide were on average 5% under the RPA's in r²SCAN, and 28% over it in HSE06, 33% in DD-PBE0 and 55% in HISS. These defects' prefactors weren't tested, and nor was the harmonic approximation.", "lab_check": "We know of no measured barrier or rate that is surely this defect's, so these values are unchecked.", "cell": {"atoms": "In7 Ga21 Zn42 O84", "side_Å": 12.53, "film's_density_g/cm³": 5.44}, "site": "cell 3, site 120, an O that was chosen at random, apart from its cell's others", "charges": [{"charge": "−2", "start": {"it_is": "an oxide ion", "its_anions": [{"atom": "O", "its_metals_(and_how_many_O_each_has)": "Zn at 1.88 Å (5 O), In at 2.04 Å (6 O), In at 2.07 Å (6 O)", "Bader_charge_e": -1.27}]}, "other_charges'_lowest_forms,_with_electrons_at_the_conduction_edge": {"0": {"away_Å": 4.6, "over_this_start,_with_that_move_but_no_barrier_eV": {"r²SCAN": 2.19, "HSE06": 2.51, "DD-PBE0": 3.4, "HISS": 3.26, "HSE06, relaxed": 2.55}}, "−1": {"away_Å": 5.7, "over_this_start,_with_that_move_but_no_barrier_eV": {"r²SCAN": 1.49, "HSE06": 1.8, "DD-PBE0": 2.27, "HISS": 2.3, "HSE06, relaxed": 1.83}}}, "search": "22 relaxations at neighbouring places, 20 NEBs and 22 saddles, some of which may be the same", "hops": [{"hop": "the spare oxide ion moves on", "the_spare's_place_moves,_whichever_O_takes_it,_by_Å": 6.65, "saddles_on_the_way": 2, "film's_change": {"furthest_move": "O by 2.18 Å", "move_over_0.5_Å": "6 O, 3 Zn and 1 Ga", "bonds_broken": "3 In–O, 3 Ga–O and 4 Zn–O", "bonds_made": "1 In–O, 4 Ga–O and 5 Zn–O"}, "saddle": {"its_unstable_mode_moves_most": "O", "moving_O's_metals": "Ga at 1.84 Å (4 O), Zn at 1.92 Å (4 O), Ga at 2.32 Å (5 O), Zn at 2.40 Å (5 O)", "atoms_within_3.5_Å_of_the_moving_O_xyz": "O 0.00 0.00 0.00; Ga -1.36 1.19 -0.32; Zn -0.17 -1.85 0.46; Ga 1.35 1.35 1.31; Zn 2.12 -0.45 -1.02; O 2.02 1.50 -0.43; O -0.35 1.58 2.03; O 1.60 -2.29 -0.26; O -0.90 1.54 -2.17; O -3.01 0.30 -0.18; Zn 0.83 2.24 -1.88; O -0.10 -1.70 2.54; Ga -0.63 0.07 3.00; O 2.31 0.13 2.29; O -2.00 -2.55 0.46; Zn -3.01 -1.09 1.28", "imaginary_wavenumber_cm⁻¹": 96}, "end": {"it_is": "an oxide ion", "its_anions": [{"atom": "O", "its_metals_(and_how_many_O_each_has)": "Ga at 1.88 Å (5 O), Zn at 1.95 Å (4 O), Zn at 1.99 Å (5 O)", "Bader_charge_e": -1.3}]}, "end_over_the_start_eV": {"r²SCAN": -0.22, "HSE06": -0.26, "DD-PBE0": -0.24, "HISS": -0.26, "HSE06, relaxed": -0.25}, "barrier_eV": {"r²SCAN": 0.75, "HSE06": 0.8, "DD-PBE0": 0.85, "HISS": 1.03, "HSE06, relaxed": 0.81}, "barrier's_range_across_methods": {"eV": 0.27, "percent_of_their_mean": 32}, "repeats": [{"method": "r²SCAN in VASP 6.6.1, with its usual PAW potentials (In_d, Ga_d, Zn and O), at 600 eV and at the same k-point and structures. Where a filled level lies within 0.5 eV of the conduction edge, the lower of a singlet and a triplet is taken. A charged cell's PBEsol start warns of BRMIX, as it begins from neutral atoms.", "barrier_eV": 0.66}], "zero-point_change_eV": -0.06, "rates": {"100 °C": {"prefactor_THz": 18.0, "log10_of_the_rate_per_second": {"r²SCAN": 3.1, "HSE06": 2.4, "DD-PBE0": 1.7, "HISS": -0.6, "HSE06, relaxed": 2.3}, "range_in_decades": 3.7}, "250 °C": {"prefactor_THz": 13.0, "log10_of_the_rate_per_second": {"r²SCAN": 5.9, "HSE06": 5.4, "DD-PBE0": 4.9, "HISS": 3.2, "HSE06, relaxed": 5.3}, "range_in_decades": 2.6}, "400 °C": {"prefactor_THz": 11.0, "log10_of_the_rate_per_second": {"r²SCAN": 7.4, "HSE06": 7.0, "DD-PBE0": 6.7, "HISS": 5.4, "HSE06, relaxed": 7.0}, "range_in_decades": 2.1}}}, {"hop": "the spare oxide ion moves on", "the_spare's_place_moves,_whichever_O_takes_it,_by_Å": 2.78, "saddles_on_the_way": 4, "film's_change": {"furthest_move": "O by 2.78 Å", "move_over_0.5_Å": "10 O, 7 Zn and 1 Ga", "bonds_broken": "3 In–O, 1 Ga–O and 9 Zn–O", "bonds_made": "1 In–O, 1 Ga–O and 9 Zn–O"}, "saddle": {"its_unstable_mode_moves_most": "O", "moving_O's_metals": "Zn at 2.08 Å (5 O), In at 2.12 Å (6 O), In at 2.36 Å (6 O), In at 2.51 Å (6 O)", "atoms_within_3.5_Å_of_the_moving_O_xyz": "O 0.00 0.00 0.00; Zn 0.25 1.63 1.27; In 0.56 1.08 -1.73; In 0.57 -2.24 -0.46; In -2.10 -0.59 -1.24; O 0.06 -0.89 -2.35; O 1.46 -1.76 1.44; O 0.10 2.76 -0.35; O -1.52 -2.39 -0.46; Zn 2.62 -0.26 1.14; O -0.38 0.57 2.83; O -1.69 1.35 -2.03; Ga 0.44 -1.12 2.82; O 2.17 1.50 1.88", "imaginary_wavenumber_cm⁻¹": 106}, "end": {"it_is": "an oxide ion", "its_anions": [{"atom": "O", "its_metals_(and_how_many_O_each_has)": "Zn at 2.00 Å (5 O), Zn at 2.14 Å (5 O), In at 2.16 Å (5 O), In at 2.57 Å (6 O)", "Bader_charge_e": -1.3}]}, "end_over_the_start_eV": {"r²SCAN": 0.49, "HSE06": 0.57, "DD-PBE0": 0.6, "HISS": 0.72, "HSE06, relaxed": 0.56}, "barrier_eV": {"r²SCAN": 1.13, "HSE06": 1.23, "DD-PBE0": 1.29, "HISS": 1.51, "HSE06, relaxed": 1.23}, "barrier's_range_across_methods": {"eV": 0.38, "percent_of_their_mean": 30}, "zero-point_change_eV": -0.09, "rates": {"100 °C": {"prefactor_THz": 62.0, "log10_of_the_rate_per_second": {"r²SCAN": -1.5, "HSE06": -2.8, "DD-PBE0": -3.6, "HISS": -6.6, "HSE06, relaxed": -2.9}, "range_in_decades": 5.1}, "250 °C": {"prefactor_THz": 42.0, "log10_of_the_rate_per_second": {"r²SCAN": 2.7, "HSE06": 1.8, "DD-PBE0": 1.2, "HISS": -0.9, "HSE06, relaxed": 1.7}, "range_in_decades": 3.7}, "400 °C": {"prefactor_THz": 35.0, "log10_of_the_rate_per_second": {"r²SCAN": 5.1, "HSE06": 4.3, "DD-PBE0": 3.9, "HISS": 2.2, "HSE06, relaxed": 4.3}, "range_in_decades": 2.8}}, "notes": ["Much of the cell rearranges on the way, so its barrier and prefactor may depend strongly on the cell's size."]}], "barriers_of_the_other_hops_that_were_found,_in_r²SCAN_at_the_lower_cutoff_eV": [1.35, 1.64, 2.07], "notes": ["r²SCAN's search also met a minimum 0.22 eV under the start, with the defect 5.9 Å away and 10 of the atoms moved by over 0.5 Å."]}, {"charge": "0", "start": {"it_is": "a peroxide ion", "bonds": ["O–O at 1.478 Å"], "its_anions": [{"atom": "O", "its_metals_(and_how_many_O_each_has)": "Ga at 1.92 Å (4 O), Zn at 2.23 Å (4 O)", "Bader_charge_e": -0.7}, {"atom": "O", "its_metals_(and_how_many_O_each_has)": "Ga at 1.92 Å (4 O), Ga at 1.94 Å (4 O)", "Bader_charge_e": -0.73}]}, "other_charges'_lowest_forms,_with_electrons_at_the_conduction_edge": {"−1": {"away_Å": 1.6, "over_this_start,_with_that_move_but_no_barrier_eV": {"r²SCAN": -0.7, "HSE06": -0.71, "DD-PBE0": -1.13, "HISS": -0.96, "HSE06, relaxed": -0.72}}, "−2": {"away_Å": 4.6, "over_this_start,_with_that_move_but_no_barrier_eV": {"r²SCAN": -2.19, "HSE06": -2.51, "DD-PBE0": -3.4, "HISS": -3.26, "HSE06, relaxed": -2.55}}}, "search": "36 relaxations at neighbouring places, 10 NEBs and 14 saddles, some of which may be the same", "hops": [{"hop": "the O–O bond passes to another pair of O", "saddles_on_the_way": 1, "film's_change": {"furthest_move": "O by 1.52 Å", "move_over_0.5_Å": "2 O, 2 Zn and 1 Ga", "bonds_broken": "1 Zn–O", "bonds_made": "1 Ga–O and 3 Zn–O"}, "saddle": {"its_unstable_mode_moves_most": "O", "bonds": ["O–O at 2.028 Å", "O–O at 1.907 Å"], "its_anions": [{"atom": "O", "its_metals_(and_how_many_O_each_has)": "Zn at 1.88 Å (4 O), Zn at 1.96 Å (5 O), Zn at 1.98 Å (5 O)", "Bader_charge_e": -1.03}, {"atom": "O", "its_metals_(and_how_many_O_each_has)": "Ga at 1.98 Å (5 O), Zn at 2.12 Å (5 O), Ga at 2.34 Å (5 O), Zn at 2.44 Å (5 O)", "Bader_charge_e": -0.73}, {"atom": "O", "its_metals_(and_how_many_O_each_has)": "Ga at 1.91 Å (4 O), Ga at 1.94 Å (5 O), Ga at 2.18 Å (5 O)", "Bader_charge_e": -1.03}], "moving_O's_metals": "Ga at 1.98 Å (5 O), Zn at 2.12 Å (5 O), Ga at 2.34 Å (5 O), Zn at 2.44 Å (5 O)", "atoms_within_3.5_Å_of_the_moving_O_xyz": "O 0.00 0.00 0.00; O 0.56 1.58 0.92; Ga -0.75 1.63 -0.83; O -1.02 -1.73 -0.27; Zn 0.93 -1.91 0.05; Ga 0.15 0.29 2.32; Zn -2.28 -0.56 0.67; O 0.75 -1.48 2.05; O -2.42 0.84 -0.75; O -1.68 0.42 2.26; O -0.02 1.65 -2.54; Ga 2.45 1.76 0.82; O 2.76 -1.68 -0.71; Zn -1.45 -2.21 -2.04; O 2.80 1.76 -0.98", "imaginary_wavenumber_cm⁻¹": 259}, "end": {"it_is": "a peroxide ion", "bonds": ["O–O at 1.524 Å"], "its_anions": [{"atom": "O", "its_metals_(and_how_many_O_each_has)": "Zn at 1.93 Å (5 O), Zn at 1.97 Å (4 O), Zn at 2.32 Å (5 O)", "Bader_charge_e": -0.74}, {"atom": "O", "its_metals_(and_how_many_O_each_has)": "Zn at 1.95 Å (5 O), Ga at 2.21 Å (5 O), Zn at 2.49 Å (5 O)", "Bader_charge_e": -0.7}]}, "end_over_the_start_eV": {"r²SCAN": 0.18, "HSE06": 0.24, "DD-PBE0": 0.26, "HISS": 0.33, "HSE06, relaxed": 0.25}, "barrier_eV": {"r²SCAN": 1.07, "HSE06": 1.54, "DD-PBE0": 1.65, "HISS": 1.96, "HSE06, relaxed": 1.54}, "barrier's_range_across_methods": {"eV": 0.89, "percent_of_their_mean": 57}, "repeats": [{"method": "r²SCAN in VASP 6.6.1, with its usual PAW potentials (In_d, Ga_d, Zn and O), at 600 eV and at the same k-point and structures. Where a filled level lies within 0.5 eV of the conduction edge, the lower of a singlet and a triplet is taken. A charged cell's PBEsol start warns of BRMIX, as it begins from neutral atoms.", "barrier_eV": 1.01}], "zero-point_change_eV": -0.06, "rates": {"100 °C": {"prefactor_THz": 12.0, "log10_of_the_rate_per_second": {"r²SCAN": -1.4, "HSE06": -7.7, "DD-PBE0": -9.2, "HISS": -13.4, "HSE06, relaxed": -7.7}, "range_in_decades": 12.0}, "250 °C": {"prefactor_THz": 8.8, "log10_of_the_rate_per_second": {"r²SCAN": 2.6, "HSE06": -1.9, "DD-PBE0": -2.9, "HISS": -6.0, "HSE06, relaxed": -1.8}, "range_in_decades": 8.6}, "400 °C": {"prefactor_THz": 7.7, "log10_of_the_rate_per_second": {"r²SCAN": 4.9, "HSE06": 1.3, "DD-PBE0": 0.5, "HISS": -1.8, "HSE06, relaxed": 1.4}, "range_in_decades": 6.7}}}], "barriers_of_the_other_hops_that_were_found,_in_r²SCAN_at_the_lower_cutoff_eV": [1.24, 1.4, 1.44, 1.68, 1.75, 1.85], "notes": ["r²SCAN's search also met a minimum 0.12 eV under the start, with the defect 3.5 Å away and 5 of the atoms moved by over 0.5 Å.", "In r²SCAN, HSE06, DD-PBE0, HISS and relaxed HSE06, another charge's lowest form lies under the top of every hop that was found, so it may sooner change its charge in a film that has free electrons. Doing so in place may take more."]}], "note_on_the_runs": "A run of rough relaxations has up to four, with the time of all and the steps of the longest.", "run_times": ["rough r²SCAN relaxations of a search, in our DFT code, 15 runs (155 atoms): 231 to 1,041 s each on 4 vCPUs (AMD EPYC, AMD EPYC 9755, Intel Xeon).", "rough r²SCAN bands, with their saddles and descents, in our DFT code, 30 runs (155 atoms): 369 to 5,539 s each on 4 vCPUs (AMD EPYC, AMD EPYC 9755, Intel Xeon).", "r²SCAN saddle search and single point, in our DFT code, 3 runs (155 atoms): 230 to 483 s each on 8 vCPUs (AMD EPYC, Intel Xeon).", "single points in HSE06, DD-PBE0, HISS, with the search for lower states, in our DFT code, 6 runs (155 atoms): 36 to 57 s each on one H100.", "HSE06 saddle search and single point, in our DFT code, 3 runs (155 atoms): 23 to 27 s each on one H100.", "r²SCAN relaxation and single point, in our DFT code, 3 runs (155 atoms): 195 to 288 s each on 8 vCPUs (AMD EPYC, Intel Xeon).", "HSE06 relaxation and single point, in our DFT code, 3 runs (155 atoms): 20 to 21 s each on one H100.", "the whole cell's rough r²SCAN force constants, by finite differences, in our DFT code, 5 runs (155 atoms): 143 to 150 s each on one H100."]}